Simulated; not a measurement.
{"formula": "Sr3Al4O9", "space_group": "P-1", "property": "Bader charges", "method": {"name": "r²SCAN, with Bader's analysis of the density", "program": "our DFT code", "known_error": "In our tests on over 100 crystals, our DFT code's and VASP's mean charges of an element differed by 0.01 e in the median, and by about 0.3 e at most, in perchlorates, where our DFT code's match a calculation with all the electrons."}, "notes": ["Sites are numbered by element in the order of the structure's list, and are given only where an element's atoms differ by 0.05 e or more.", "A Bader charge is not an oxidation state: in a salt it's usually smaller, and in an alloy it also counts how the atoms share the space.", "Our own script averages the atoms' charges, and gives any maximum of the density on a bond between two like atoms of a non-metal or metalloid to those atoms.", "The remaining notes are on the crystal's structure and ground state.", "The gap in r²SCAN is typically 20 to 30% too narrow, by our tests."], "values": {"mean_charges_e": {"Sr": 1.64, "Al": 2.55, "O": -1.68}, "charges_of_unlike_sites_e": {"O1": -1.62, "O2": -1.7, "O3": -1.7, "O4": -1.7, "O5": -1.7, "O6": -1.62, "O7": -1.69, "O8": -1.7, "O9": -1.69}, "mean_basin_volumes_Å3": {"Sr": 18.1, "Al": 3.5, "O": 17.9}}, "structure": {"cell": {"a": 6.63, "b": 7.902, "c": 9.542, "alpha": 84.88, "beta": 73.11, "gamma": 73.84}, "sites": [["Sr", "2i", 0.0526, 0.0565, 0.1901], ["Sr", "2i", 0.1812, 0.5687, 0.1693], ["Sr", "2i", 0.3081, 0.2129, 0.4568], ["Al", "2i", 0.2556, 0.7387, 0.4395], ["Al", "2i", 0.3306, 0.5546, 0.7354], ["Al", "2i", 0.3986, 0.1757, 0.8008], ["Al", "2i", 0.4335, 0.8121, 0.9189], ["O", "2i", 0.0265, 0.8098, 0.3748], ["O", "2i", 0.2057, 0.7212, 0.63], ["O", "2i", 0.2137, 0.3771, 0.7786], ["O", "2i", 0.2586, 0.0195, 0.8881], ["O", "2i", 0.297, 0.6557, 0.901], ["O", "2i", 0.3024, 0.2384, 0.1959], ["O", "2i", 0.3903, 0.5237, 0.3621], ["O", "2i", 0.4152, 0.8036, 0.1063], ["O", "2i", 0.4347, 0.8819, 0.3815]], "relaxed_in": "r²SCAN", "starting_structure": "a guess, made by putting other elements into another crystal's structure, and relaxing or resizing it with learned potentials"}, "ground_state": {"method": "r²SCAN", "program": "our DFT code", "energy_above_hull_meV_per_atom": 0, "magnetic_order": "none"}, "run_times": {"this_property": ["Our DFT code, r²SCAN single point with Bader charges (32 atoms, 96 k-points): 18 s on 16 vCPUs (AMD EPYC)."]}}